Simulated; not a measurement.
{"formula": "Lu3ScO6", "space_group": "R-3", "property": "phonon spectrum", "method": {"name": "harmonic phonons by finite displacements in r²SCAN", "program": "The DFT code for the forces and phonopy 4.13 for the interpolation, with our own scripts for the force constants and sums", "known_error": "In our tests of r²SCAN on insulators without moments, the highest optical frequency at Γ, without any longitudinal shift, was typically 1.3% from the measured one (91 crystals) and the entropy at 298 K 1.2% (62), with nine in ten within about 6 and 4%, but one soft polar mode was 30% too low."}, "notes": ["The force constants are from frozen waves at 4 distinct wavevectors, on a superlattice that is at least 12 Å across.", "The LO–TO splitting is from Born charges and ε∞ found by perturbation theory with r²SCAN.", "The sums over the modes are given whether or not the crystal survives to each temperature, and leave out anharmonicity and thermal expansion.", "An instability between the calculated wavevectors could be missed, as could a weak one to a uniform strain.", "The Debye temperature is that of a Debye spectrum with the same mean frequency, and can lie far from the usual one, which rests on the sound waves.", "The dispersion's lines are in the reciprocal axes of the conventional cell, and run from Γ up to the wave that doubles the primitive cell. A point with * is interpolated, which is least sure for the lowest branches, and can make a real mode imaginary. At ζ = 0 the longitudinal modes have their shift for that direction.", "Wavevectors q are in the reciprocal axes of the conventional cell.", "The remaining notes are on the crystal's structure and ground state.", "The gap in r²SCAN is typically 20 to 30% too narrow, by our tests."], "values": {"has_imaginary_modes": false, "highest_frequency_cm-1": 671, "optical_frequencies_at_gamma_cm-1": [86, 86, 98, 113, 127, 127, 131, 131, 134, 144, 154, 154, 177, 194, 194, 235, 261, 261, 271, 276, 276, 286, 286, 306, 306, 322, 344, 344, 344, 357, 357, 358, 372, 382, 382, 391, 391, 393, 399, 412, 420, 420, 434, 478, 478, 483, 498, 498, 519, 519, 569, 593, 593, 594, 594, 622, 659], "frequencies_at_zone_boundary_cm-1": {"q = (1/2, 0, 1/2)": [64, 69, 72, 81, 107, 112, 113, 118, 126, 129, 130, 133, 136, 142, 156, 158, 180, 185, 242, 264, 265, 268, 272, 280, 281, 291, 300, 323, 323, 331, 341, 345, 350, 360, 361, 368, 380, 387, 390, 397, 399, 418, 419, 431, 456, 459, 475, 484, 493, 498, 518, 523, 560, 572, 588, 594, 614, 620, 645, 665], "q = (0, 1/2, 1)": [82, 87, 94, 96, 98, 101, 103, 106, 119, 123, 134, 137, 148, 150, 161, 164, 165, 182, 234, 247, 262, 269, 272, 281, 289, 292, 301, 306, 322, 326, 327, 348, 350, 356, 359, 371, 376, 383, 394, 395, 400, 426, 428, 441, 453, 461, 472, 485, 485, 502, 518, 540, 548, 573, 586, 588, 614, 637, 643, 669], "q = (0, 0, 3/2)": [83, 83, 86, 86, 103, 113, 115, 115, 119, 133, 133, 138, 140, 140, 164, 164, 165, 181, 248, 253, 258, 258, 283, 283, 285, 287, 287, 304, 304, 328, 328, 341, 341, 341, 356, 371, 379, 379, 380, 380, 415, 437, 441, 452, 452, 456, 456, 500, 503, 503, 521, 521, 542, 588, 603, 603, 606, 606, 654, 671]}, "dispersion_cm-1": {"(ζ, 0, 0)": {"ζ = 0": [0, 0, 0, 86, 86, 98, 113, 127, 127, 131, 132, 134, 144, 154, 154, 177, 194, 194, 235, 261, 271, 271, 276, 280, 286, 286, 306, 309, 322, 344, 344, 357, 357, 358, 372, 377, 382, 391, 391, 393, 399, 401, 412, 420, 434, 478, 478, 483, 490, 498, 519, 519, 569, 578, 593, 594, 594, 622, 647, 659], "ζ = 3/4*": [78, 80, 84, 93, 100, 108, 115, 116, 121, 124, 133, 137, 143, 145, 152, 165, 172, 178, 238, 258, 264, 268, 277, 280, 286, 294, 295, 310, 311, 321, 334, 350, 353, 356, 360, 363, 375, 385, 387, 396, 409, 420, 432, 440, 452, 465, 470, 477, 492, 502, 521, 526, 558, 580, 585, 599, 607, 622, 649, 669], "ζ = 3/2": [82, 87, 94, 96, 98, 101, 103, 106, 119, 123, 134, 137, 148, 150, 161, 164, 165, 182, 234, 247, 262, 269, 272, 281, 289, 292, 301, 306, 322, 326, 327, 348, 350, 356, 359, 371, 376, 383, 394, 395, 400, 426, 428, 441, 453, 461, 472, 485, 485, 502, 518, 540, 548, 573, 586, 588, 614, 637, 643, 669]}, "(ζ, ζ, 0)": {"ζ = 0": [0, 0, 0, 86, 86, 98, 113, 127, 127, 131, 132, 134, 144, 154, 154, 177, 194, 194, 235, 261, 271, 271, 276, 280, 286, 286, 306, 309, 322, 344, 344, 357, 357, 358, 372, 377, 382, 391, 391, 393, 399, 401, 412, 420, 434, 478, 478, 483, 490, 498, 519, 519, 569, 578, 593, 594, 594, 622, 647, 659], "ζ = 1/3*": [65, 73, 89, 97, 98, 104, 108, 115, 119, 128, 131, 132, 139, 149, 157, 170, 174, 179, 238, 255, 265, 270, 273, 283, 284, 289, 293, 314, 323, 332, 335, 347, 352, 357, 362, 365, 381, 384, 390, 397, 401, 421, 423, 439, 448, 468, 470, 482, 488, 503, 516, 534, 558, 572, 580, 591, 613, 633, 643, 668], "ζ = 1/2": [82, 87, 94, 96, 98, 101, 103, 106, 119, 123, 134, 137, 148, 150, 161, 164, 165, 182, 234, 247, 262, 269, 272, 281, 289, 292, 301, 306, 322, 326, 327, 348, 350, 356, 359, 371, 376, 383, 394, 395, 400, 426, 428, 441, 453, 461, 472, 485, 485, 502, 518, 540, 548, 573, 586, 588, 614, 637, 643, 669]}, "(0, 0, ζ)": {"ζ = 0": [0, 0, 0, 86, 86, 99, 113, 127, 127, 131, 131, 134, 144, 154, 154, 177, 194, 194, 236, 261, 261, 276, 276, 284, 286, 286, 306, 306, 322, 344, 344, 345, 357, 357, 362, 382, 382, 391, 391, 392, 393, 399, 420, 420, 434, 475, 478, 478, 498, 498, 519, 519, 551, 593, 593, 594, 594, 622, 654, 659], "ζ = 3/4*": [60, 60, 101, 102, 102, 106, 116, 116, 120, 126, 126, 128, 144, 144, 147, 174, 178, 178, 241, 263, 263, 274, 281, 281, 290, 290, 296, 309, 309, 328, 328, 349, 357, 357, 366, 369, 369, 384, 394, 394, 411, 414, 433, 433, 440, 469, 477, 477, 494, 494, 520, 520, 558, 593, 593, 600, 606, 606, 650, 666], "ζ = 3/2": [83, 83, 86, 86, 103, 113, 115, 115, 119, 133, 133, 138, 140, 140, 164, 164, 165, 181, 248, 253, 258, 258, 283, 283, 285, 287, 287, 304, 304, 328, 328, 341, 341, 341, 356, 371, 379, 379, 380, 380, 415, 437, 441, 452, 452, 456, 456, 500, 503, 503, 521, 521, 542, 588, 603, 603, 606, 606, 654, 671]}}, "density_of_states": {"bin_width_cm-1": 40, "percent_of_modes": [0, 3, 11, 11, 5, 1, 8, 9, 9, 10, 6, 6, 6, 3, 5, 3, 3]}, "mean_frequency_cm-1": 329, "mean_frequency_by_element_cm-1": {"Lu": 144, "Sc": 299, "O": 427}, "debye_temperature_of_the_mean_frequency_K": 632, "widest_gap_cm-1": 40, "branch_groups": [{"branches": 18, "range_cm-1": [0, 194], "kinetic_energy_percent": {"Lu": 90}}, {"branches": 42, "range_cm-1": [234, 671], "kinetic_energy_percent": {"O": 83, "Sc": 12}}], "zero_point_energy_meV_per_atom": 61.3, "vibrational_free_energy_meV_per_atom": {"50 K": 61, "100 K": 59, "200 K": 50, "298 K": 32, "600 K": -58, "1000 K": -234}, "vibrational_entropy_J_per_K_mol_atoms": {"50 K": 1.4, "100 K": 5.1, "200 K": 13.4, "298 K": 20.6, "600 K": 35.9, "1000 K": 48.1}, "isochoric_heat_capacity_J_per_K_mol_atoms": {"50 K": 3.2, "100 K": 8.1, "200 K": 15.9, "298 K": 19.8, "600 K": 23.4, "1000 K": 24.4}, "isochoric_specific_heat_at_298_K_J_per_g_K": 0.297, "mean_on_site_force_constant_N_per_m": {"Lu": 269, "Sc": 268, "O": 187}, "rms_displacement_along_one_axis_at_298_K_Å": {"Lu": 0.06, "Sc": 0.063, "O": 0.073}, "rms_displacement_along_one_axis_at_0_K_Å": {"Lu": 0.028, "Sc": 0.039, "O": 0.053}, "rms_displacement_by_axis_at_298_K_Å": {"Lu": {"c": 0.063, "perpendicular to c": 0.059}, "Sc": {"c": 0.065, "perpendicular to c": 0.062}, "O": {"c": 0.077, "perpendicular to c": 0.071}}}, "structure": {"cell": {"a": 9.266, "c": 10.786}, "sites": [["Lu", "18f", 0.0411, 0.2666, 0.2062], ["Sc", "3a", 0, 0, 0], ["Sc", "3b", 0, 0, 0.5], ["O", "18f", 0.0258, 0.2112, 0.4024], ["O", "18f", 0.0279, 0.1865, 0.8771]], "relaxed_in": "r²SCAN", "starting_structure": "a guess, made by putting other elements into another crystal's structure, and relaxing or resizing it with learned potentials"}, "ground_state": {"method": "r²SCAN", "program": "dft", "energy_above_hull_meV_per_atom": 0, "magnetic_order": "none"}, "notes_on_the_results": {"notes": ["The optical frequencies at Γ are without the shift of the longitudinal modes, which takes none above the highest.", "The zone's boundary is listed only where a wave doubles the cell. The softest mode there has 85% of its kinetic energy on Lu and 10% on O."]}, "run_times": {"this_property": ["r²SCAN single point (20 atoms, 4×4×4 k-mesh): 21 s on 4 vCPUs (AMD EPYC).", "r²SCAN single point, 95 runs: from 14 s (20 atoms, 4×4×4 k-mesh) to 41 s (40 atoms, 32 k-points) on 16 vCPUs (AMD EPYC), summing to 46 min.", "r²SCAN DFPT permittivity and Born charges with their ground state (20 atoms, 54 k-points, further k-points of its own for the field's response): 14 s on 16 vCPUs (AMD EPYC).", "phonopy, phonon spectrum and thermal properties from given force constants (20 atoms): 5 s on 4 vCPUs (AMD EPYC).", "phonopy, phonon density of states from given force constants (20 atoms): 2 s on 4 vCPUs (AMD EPYC).", "phonopy, phonon dispersion from given force constants (20 atoms): 2 s on 4 vCPUs (AMD EPYC).", "Together these used 12 vCPU-hours."]}}